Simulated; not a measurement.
{"formula": "La3NiCu3", "space_group": "Imm2", "property": "Bader charges", "method": {"name": "r²SCAN, with Bader's analysis of the density", "program": "our DFT code", "known_error": "In our tests on over 100 crystals, our DFT code's and VASP's mean charges of an element differed by 0.01 e in the median, and by about 0.3 e at most, in perchlorates, where our DFT code's match a calculation with all the electrons."}, "notes": ["Sites are numbered by element in the order of the structure's list, and are given only where an element's atoms differ by 0.05 e or more.", "A Bader charge is not an oxidation state: in a salt it's usually smaller, and in an alloy it also counts how the atoms share the space.", "Our own script averages the atoms' charges, and gives any maximum of the density on a bond between two like atoms of a non-metal or metalloid to those atoms.", "Electrons between the atoms, as in an electride, count as an atom's unless the density has a maximum there."], "structure": {"cell": {"a": 3.902, "b": 4.398, "c": 18.711}, "sites": [["La", "2a", 0, 0, 0], ["La", "2a", 0, 0, 0.3549], ["La", "2b", 0, 0.5, 0.1706], ["Ni", "2b", 0, 0.5, 0.6063], ["Cu", "2a", 0, 0, 0.5406], ["Cu", "2a", 0, 0, 0.8067], ["Cu", "2b", 0, 0.5, 0.7354]], "relaxed_in": "r²SCAN", "starting_structure": "a guess, made by putting other elements into a known structure and scaling its cell"}, "values": {"mean_charges_e": {"La": 1.23, "Ni": -0.87, "Cu": -0.94}, "charges_of_unlike_sites_e": {"La1": 1.1, "La2": 1.15, "La3": 1.42, "Cu1": -1.02, "Cu2": -1.06, "Cu3": -0.74}, "mean_basin_volumes_Å3": {"La": 25.2, "Ni": 18.6, "Cu": 22.1}}, "ground_state": {"method": "r²SCAN", "program": "our DFT code", "energy_above_hull_meV_per_atom": 16, "magnetic_order": "none"}, "run_times": {"this_property": ["Our DFT code, r²SCAN single point with Bader charges (7 atoms, 560 k-points): 1.8 min on 4 vCPUs (Intel Xeon)."]}}